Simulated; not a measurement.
{"formula": "CaRh2Ga3", "space_group": "P6/mmm", "property": "plasma frequency and Fermi velocity", "method": {"name": "r²SCAN", "program": "The DFT code and BoltzTraP2 26.3.1", "known_error": "In our tests on 28 metals, its plasma frequencies missed the measured ones by 13% in the median and were mostly too high, most of all in the magnets Fe and FeSn, at 1.7 and 2.6 times the measured."}, "notes": ["BoltzTraP2 interpolated the bands from 1012 irreducible k-points. The sums over the Fermi surface are at 300 K, without spin–orbit coupling. The plasma frequency is Drude's, unscreened. All electrons are taken to have one mean free path λ, which isn't calculated. Correlations that make electrons heavier are left out."], "structure": {"cell": {"a": 9.312, "c": 4.117}, "sites": [["Ca", "1a", 0, 0, 0], ["Ca", "2d", "1/3", "2/3", 0.5], ["Rh", "6l", 0.1846, 0.3692, 0], ["Ga", "3f", 0.5, 0, 0], ["Ga", "6k", 0.2901, 0, 0.5]], "relaxed_in": "r²SCAN", "starting_structure": "a guess, made by putting other elements into another crystal's structure, and relaxing or resizing it with learned potentials"}, "values": {"plasma_frequency_eV": 3.72, "rms_fermi_velocity_1e5_m_per_s": 3.73, "resistivity_times_mean_free_path_1e-16_ohm_m2": 16.0, "lowest_plasma_frequency_eV": 2.32, "highest_plasma_frequency_eV": 5.54, "resistivity_times_mean_free_path_along_best_axis_1e-16_ohm_m2": 8.77, "resistivity_times_mean_free_path_along_worst_axis_1e-16_ohm_m2": 27.2}, "ground_state": {"method": "r²SCAN", "program": "dft", "energy_above_hull_meV_per_atom": 6, "magnetic_order": "none"}, "notes_on_the_results": {"notes": ["The plasma frequency is 2.32 eV in the ab plane and 5.54 along c, with a root mean square of 3.72. On their own k-mesh, these sums have 0.65 states per eV and atom at the Fermi level.", "The resistivity times λ is 27.2 × 10⁻¹⁶ Ω m² in the ab plane and 8.77 along c, with a harmonic mean of 16.0.", "The remaining notes are on the crystal's structure and ground state.", "The crystal lies 6 meV per atom above another structure of this formula, one built by analogy with a form of CaCo₂Ga₃, in space group Cmcm."]}, "run_times": {"this_property": ["r²SCAN single point with band energies, 9 runs (18 atoms, 250 k-points): from 15 s (bands at 30 k-points) to 86 s (bands at 320 k-points) on 16 vCPUs, summing to 7.5 min.", "BoltzTraP2, band interpolation and Boltzmann transport, 5 runs (18 atoms, 9 bands): from 4 s (30 irreducible k-points) to 12 s (1,012 irreducible k-points) on 4 vCPUs (AMD EPYC), summing to 30 s.", "Together these used 2.0 vCPU-hours."]}}